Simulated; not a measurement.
{"property": "how strain changes a point defect's energies", "host": "monoclinic ZrO2", "formula": "ZrO2", "defect": "C on a site of O paired with Mg on a site of Zr", "symbol": "C_O–Mg_Zr", "method": "Plane-wave PAW DFT, in a supercell of 144 sites with one k-point away from Γ, Gaussian smearing of 0.01 eV and no symmetry, at 0 K and without vibrations, dispersion or spin–orbit coupling. Each charge starts from its own lowest site, structure and spin, which a search of many sites, rebonded shapes and random moves had found in r²SCAN and HSE06, without strain and with an older build. HSE06 relaxed the atoms to 0.005 eV/Å without strain, and to 0.01 at each strain of the series. DD-r²SCAN and r²SCAN each moved the atoms again, without strain. Each method has its own lattice and elastic constants, and its cutoff's middle is 510 eV in HSE06, 570 eV in DD-r²SCAN and 570 eV in r²SCAN. DD-r²SCAN is a dielectric-dependent global hybrid on r²SCAN, whose 20.6% of exact exchange is the inverse of r²SCAN's optical permittivity. Each relaxed cell was searched for lower electronic states, with an open shell's net spin held. A strained one starts from the unstrained structure and magnetic order, so another form may come lower under strain. Dipoles come from the stress less the perfect supercell's, averaged over the defect's own symmetry. Charged formation energies have Kumagai and Oba's correction, with r²SCAN's static permittivity and its slope in the strain. Their dipoles take the band edge's own slope, in place of the program's estimated offset.", "known_error": "Against measurements, and as a share of their mean size, HSE06 missed the volumes of 12 dopants in Si, Ge, GaAs and diamond by 20% on average, the pressure shifts of 16 levels in Si, Ge, GaAs and InP by 19%, and the traceless dipoles of 6 defects in Si and diamond by 26%, with every clear sign right. Most of those levels' shifts are largely the band's own. No other host was checked, and so no oxide or nitride.", "definitions": "Strain and stress are positive in tension. The conventional cell's a lies along x and its b in the plane of x and y, and tensors are listed as xx, yy, zz, yz, xz and xy. The elastic dipole is minus the formation energy's slope in the strain, with the atoms' chemical potentials fixed. The relaxation volume is that energy's slope in the pressure, where 1 Å³ is 6.24 meV/GPa. It's the crystal's change of volume at a fixed number of sites. An atom's listed neighbours are only its nearest, and may leave out bonds that are over about a tenth longer. A charged defect's values depend on where its electrons go, and have the Fermi level tied to the valence band's top unless they name the conduction band. Where a strain splits either edge, dipoles and slopes take its mean, while the series takes the highest valence state and the lowest conduction one. Under biaxial strain the crystal is a film on the named plane with a free face, and under uniaxial stress a bar along the named direction with free sides, both by linear elasticity. The values hold only for the printed form and its copies under the host's symmetry. Any form on an unlike site or along an unlike bond wasn't strained, though it can lie close in energy and have slopes of the other sign.", "notes": ["By the search it can also take the charge -4, -2 and +6, at which it wasn't strained.", "All the methods share a supercell and k-point that needn't have the host's symmetry. Where an unpaired electron has nearly equal orbitals to choose from, that can pick one or turn the dipole."], "host_crystal": {"space_group": "P2_1/c", "a_b_c_Å": {"HSE06": [5.15, 5.197, 5.323], "DD-r²SCAN": [5.135, 5.199, 5.305], "r²SCAN": [5.153, 5.225, 5.33]}, "β_in_HSE06_degrees": 99.6, "volume_per_atom_Å3": {"HSE06": 11.71, "DD-r²SCAN": 11.65, "r²SCAN": 11.8}, "bulk_modulus_GPa": {"HSE06": 203, "DD-r²SCAN": 185, "r²SCAN": 176}, "elastic_constants_in_HSE06_GPa": {"C11": 344, "C12": 177, "C13": 107, "C15": 45, "C22": 393, "C23": 170, "C25": -6, "C33": 293, "C35": 1, "C44": 87, "C46": -10, "C55": 92, "C66": 130}, "band_gap_eV": {"HSE06": 5.3, "DD-r²SCAN": 6.02, "r²SCAN": 4.15}, "gap_under_pressure_meV_per_GPa": {"HSE06": -3.6, "DD-r²SCAN": 1.9, "r²SCAN": 0.8}, "dipole_to_add_per_unit_charge_for_the_conduction_band_in_HSE06_eV": [0.1, 3.7, -3.5, 0.0, -2.1, 0.0]}, "states": [{"charge": 4, "net_spin_μB": 0, "structure_in_HSE06": {"point_group_within_0.1_Å": "1", "in_words": "One Mg has 5 O at 1.94 to 2.07 Å, and lies 0.64 Å from a site of Zr, which in the perfect crystal has 7 neighbours at a mean 2.15 Å. One C lies between the sites, with 3 O at 1.25 to 1.30 Å. A site of O, which in the perfect crystal has 3 neighbours at a mean 2.08 Å, is empty, with 2 Zr at 2.26 to 2.31 Å and 1 Mg at 2.56 Å from its middle. The host's other largest moves are O by 0.88 Å, O by 0.68 Å, O by 0.43 Å and Zr by 0.34 Å.", "nearest_atoms_Å": ["Mg 1.25 0.57 0.79", "C -1.17 -0.27 0.46", "O -0.63 0.80 0.06", "O -0.66 -1.02 1.31", "O -2.28 -0.63 -0.12", "O 1.42 1.95 2.15", "O 2.04 -0.76 -0.43", "O 1.84 2.01 -0.55", "O 1.78 -0.68 2.35", "Zr 1.25 -1.91 -2.01", "Zr -1.96 0.96 -1.78", "O 0.21 -0.84 -3.50"]}, "Bader_charges_and_volumes_in_HSE06": "Mg +1.75 e and 4.6 Å³; C +2.39 e and 2.9 Å³; the perfect host's O -1.36 e and 12.7 Å³; the perfect host's Zr +2.73 e and 9.8 Å³", "elastic_dipole_eV": {"HSE06": [8.5, 19.7, 22.2, -5.2, 2.9, -0.3], "DD-r²SCAN": [5.3, 19.3, 17.0, -5.3, 3.6, 0.0], "r²SCAN": [5.7, 19.3, 16.4, -5.0, 3.3, 0.0]}, "relaxation_volume_Å3": {"HSE06": 12.5, "DD-r²SCAN": 9.5, "r²SCAN": 10.0}, "relaxation_volume_with_the_Fermi_level_at_the_conduction_band_Å3": {"HSE06": 10.2, "DD-r²SCAN": 10.7, "r²SCAN": 10.5}, "slopes_of_the_formation_energy": {"meV_per_%_of_biaxial_strain": {"(0 0 1)": {"HSE06": -60, "DD-r²SCAN": -62, "r²SCAN": -72}}, "meV_per_%_of_strain_under_uniaxial_stress": {"[1 0 0]": {"HSE06": 38, "DD-r²SCAN": 57, "r²SCAN": 52}}}}, {"charge": 2, "net_spin_μB": 0, "structure_in_HSE06": {"point_group_within_0.1_Å": "1", "in_words": "One Mg has 4 O at 1.97 to 2.07 Å, 1 O at 2.22 Å and 1 C at 2.36 Å, and lies 0.57 Å from a site of Zr, which in the perfect crystal has 7 neighbours at a mean 2.15 Å. One C lies between the sites, with 2 O at 1.29 to 1.32 Å and 1 Mg at 2.36 Å. A site of O, which in the perfect crystal has 3 neighbours at a mean 2.08 Å, is empty, with 2 Zr at 2.22 to 2.25 Å and 1 Mg at 2.51 Å from its middle. The host's other largest moves are O by 0.76 Å and O by 0.62 Å.", "nearest_atoms_Å": ["Mg 1.26 0.93 -0.11", "C -0.82 -0.12 -0.41", "O -0.27 -0.30 -1.59", "O -0.94 1.14 -0.18", "O 1.50 2.28 1.30", "O 1.91 2.32 -1.39", "O 2.32 -0.40 -1.23", "O 1.72 -0.34 1.45", "Zr -2.31 -1.94 0.22", "Zr 0.35 -1.47 2.55"]}, "Bader_charges_and_volumes_in_HSE06": "Mg +1.75 e and 4.7 Å³; C +1.11 e and 8.2 Å³", "elastic_dipole_eV": {"HSE06": [2.1, 2.0, 2.4, 0.5, 2.9, 0.6], "DD-r²SCAN": [1.0, 0.7, 0.1, 0.2, 3.1, 1.0], "r²SCAN": [1.3, 0.7, 0.1, 0.2, 2.8, 1.0]}, "relaxation_volume_Å3": {"HSE06": 1.3, "DD-r²SCAN": -0.3, "r²SCAN": -0.1}, "relaxation_volume_with_the_Fermi_level_at_the_conduction_band_Å3": {"HSE06": 0.1, "DD-r²SCAN": 0.3, "r²SCAN": 0.1}, "slopes_of_the_formation_energy": {"meV_per_%_of_biaxial_strain": {"(0 0 1)": {"HSE06": -6, "DD-r²SCAN": -4, "r²SCAN": -9}}, "meV_per_%_of_strain_under_uniaxial_stress": {"[1 0 0]": {"HSE06": 5, "DD-r²SCAN": 10, "r²SCAN": 6}}}}, {"charge": 0, "net_spin_μB": 2, "structure_in_HSE06": {"point_group_within_0.04_Å": "1", "in_words": "One Mg has 6 O at 1.99 to 2.33 Å and 1 C at 2.39 Å, and lies 0.32 Å from a site of Zr, which in the perfect crystal has 7 neighbours at a mean 2.15 Å. One C lies between the sites, with 1 O at 1.31 Å and 1 Zr at 2.37 Å. A site of O, which in the perfect crystal has 3 neighbours at a mean 2.08 Å, is empty, with 2 Zr at 2.10 to 2.11 Å and 1 Mg at 2.34 Å from its middle. The host's other largest moves are O by 0.55 Å and O by 0.32 Å. The largest moments, in μB, are 0.96 on C, 0.32 on O, 0.16 on Zr and 0.15 on Zr.", "nearest_atoms_Å": ["Mg 0.71 -0.85 1.05", "C -0.56 0.80 -0.11", "O -0.59 0.85 1.20", "O 1.31 -2.12 2.47", "O -1.11 -1.73 0.63", "O 1.73 -2.17 -0.21", "Zr -1.93 -1.04 -1.13", "Zr 1.08 1.64 -1.60", "O 2.12 0.53 -0.04", "O 1.66 0.51 2.69", "O 0.15 0.73 -3.27"]}, "Bader_charges_and_volumes_in_HSE06": "Mg +1.77 e and 4.9 Å³; C -0.03 e and 12.3 Å³", "elastic_dipole_eV": {"HSE06": [5.4, -4.0, -0.8, -1.1, 2.6, -0.3], "DD-r²SCAN": [6.8, -5.1, 1.3, -1.4, 1.9, -0.4], "r²SCAN": [6.6, -4.5, 1.5, -1.3, 1.9, -0.6]}, "relaxation_volume_Å3": {"HSE06": 0.6, "DD-r²SCAN": 2.7, "r²SCAN": 2.8}, "slopes_of_the_formation_energy": {"meV_per_%_of_biaxial_strain": {"(0 0 1)": {"HSE06": -10, "DD-r²SCAN": 4, "r²SCAN": 1}}, "meV_per_%_of_strain_under_uniaxial_stress": {"[1 0 0]": {"HSE06": -58, "DD-r²SCAN": -79, "r²SCAN": -74}}}}], "levels": [{"transition": "(+4/+2)", "notes": ["These charges' lowest forms are different centres, on unlike sites, along unlike axes or with their parts exchanged. So this level and its shifts hold only if the defect can move from one to the other."], "above_the_valence_band_eV": {"HSE06": 2.64, "DD-r²SCAN": 2.9, "r²SCAN": 1.77}, "growth_of_its_distance_from_the_valence_band_meV_per_GPa": {"HSE06": -35, "DD-r²SCAN": -31, "r²SCAN": -32}, "growth_of_its_distance_from_the_conduction_band_meV_per_GPa": {"HSE06": 31, "DD-r²SCAN": 33, "r²SCAN": 32}}, {"transition": "(+2/0)", "notes": ["These charges' lowest forms are different centres, on unlike sites, along unlike axes or with their parts exchanged. So this level and its shifts hold only if the defect can move from one to the other."], "above_the_valence_band_eV": {"HSE06": 3.59, "DD-r²SCAN": 3.86, "r²SCAN": 2.72}, "growth_of_its_distance_from_the_valence_band_meV_per_GPa": {"HSE06": -2, "DD-r²SCAN": 9, "r²SCAN": 9}, "growth_of_its_distance_from_the_conduction_band_meV_per_GPa": {"HSE06": -2, "DD-r²SCAN": -8, "r²SCAN": -8}}], "agreement_of_the_methods": "Each of the defect's volumes and slopes has 3 methods. Of the 14 that aren't close to zero, they differ on the sign of 3 (the volume of the charge +2, the biaxial slope for the charge 0 on (0 0 1) and the shift of (+2/0) from the valence band), and their range is a median 41% of the largest size. They differ on the order of the charges' volumes.", "series_in_HSE06": {"hydrostatic_pressure": {"volume_change_%": [-1.5, 0.0, 1.5], "pressure_GPa": [2.91, 0.0, -3.05], "band_gap_eV": [5.294, 5.296, 5.311], "charge_+4": {"change_in_formation_energy_meV": [211, 0, -281], "the_same_at_the_conduction_band_meV": [202, 0, -222], "mean_distance_from_Mg_to_its_5_nearest_O_Å": [2.002, 2.013, 2.024], "mean_distance_from_C_to_its_3_nearest_O_Å": [1.269, 1.27, 1.27]}, "charge_+2": {"change_in_formation_energy_meV": [11, 0, -48], "the_same_at_the_conduction_band_meV": [7, 0, -19], "mean_distance_from_Mg_to_its_4_nearest_O_Å": [2.006, 2.017, 2.028], "mean_distance_from_C_to_its_2_nearest_O_Å": [1.306, 1.305, 1.304]}, "charge_0": {"change_in_formation_energy_meV": [28, 0, -6], "mean_distance_from_Mg_to_its_4_nearest_O_Å": [2.063, 2.073, 2.083], "mean_distance_from_C_to_its_1_nearest_O_Å": [1.309, 1.309, 1.307]}, "(+4/+2)_between_different_centres_above_the_valence_band_eV": [2.539, 2.638, 2.755], "(+2/0)_between_different_centres_above_the_valence_band_eV": [3.602, 3.594, 3.615]}, "biaxial_strain_on_(0 0 1)": {"strain_%": [-2.0, -1.0, 0.0, 1.0, 2.0], "stress_GPa": [-8.19, -4.09, 0.0, 3.97, 7.74], "volume_change_per_unit_strain": 1.05, "band_gap_eV": [5.553, 5.396, 5.296, 5.226, 5.17], "rise_of_the_valence_top_beyond_its_mean_slope_meV": [-42, -12, 0, -10, -36], "charge_+4": {"change_in_formation_energy_meV": [-152, -10, 0, -124, -359], "the_same_at_the_conduction_band_meV": [876, 390, 0, -405, -863], "mean_distance_from_Mg_to_its_5_nearest_O_Å": [2.016, 2.014, 2.013, 2.013, 2.015], "mean_distance_from_C_to_its_3_nearest_O_Å": [1.27, 1.27, 1.27, 1.269, 1.269]}, "charge_+2": {"change_in_formation_energy_meV": [-97, -26, 0, -37, -125], "the_same_at_the_conduction_band_meV": [417, 174, 0, -177, -378], "mean_distance_from_Mg_to_its_4_nearest_O_Å": [2.004, 2.01, 2.017, 2.024, 2.032], "mean_distance_from_C_to_its_2_nearest_O_Å": [1.308, 1.306, 1.305, 1.303, 1.302]}, "charge_0": {"change_in_formation_energy_meV": [-12, 0, 0, -22, -68], "mean_distance_from_Mg_to_its_4_nearest_O_Å": [2.038, 2.055, 2.073, 2.093, 2.114], "mean_distance_from_C_to_its_1_nearest_O_Å": [1.305, 1.307, 1.309, 1.31, 1.311]}, "(+4/+2)_between_different_centres_above_the_valence_band_eV": [2.666, 2.63, 2.638, 2.682, 2.755], "(+2/0)_between_different_centres_above_the_valence_band_eV": [3.636, 3.606, 3.594, 3.601, 3.622]}, "uniaxial_stress_along_[1 0 0]": {"strain_%": [-1.0, 0.0, 1.0], "stress_GPa": [-2.3, 0.0, 2.43], "volume_change_per_unit_strain": 0.47, "band_gap_eV": [5.296, 5.296, 5.285], "charge_+4": {"change_in_formation_energy_meV": [-41, 0, 11], "the_same_at_the_conduction_band_meV": [-41, 0, -34], "mean_distance_from_Mg_to_its_5_nearest_O_Å": [2.013, 2.013, 2.011], "mean_distance_from_C_to_its_3_nearest_O_Å": [1.27, 1.27, 1.269]}, "charge_+2": {"change_in_formation_energy_meV": [-6, 0, -3], "the_same_at_the_conduction_band_meV": [-7, 0, -25], "mean_distance_from_Mg_to_its_4_nearest_O_Å": [2.015, 2.017, 2.019], "mean_distance_from_C_to_its_2_nearest_O_Å": [1.306, 1.305, 1.304]}, "charge_0": {"change_in_formation_energy_meV": [62, 0, -54], "mean_distance_from_Mg_to_its_4_nearest_O_Å": [2.069, 2.073, 2.078], "mean_distance_from_C_to_its_1_nearest_O_Å": [1.308, 1.309, 1.31]}, "(+4/+2)_between_different_centres_above_the_valence_band_eV": [2.656, 2.638, 2.632], "(+2/0)_between_different_centres_above_the_valence_band_eV": [3.628, 3.594, 3.568]}}, "run_times": ["HSE06 relaxation and search for lower states of the perfect supercell, in the DFT code (144 atoms): 37 s on one H200.", "HSE06 relaxation and search for lower states, in the DFT code, 3 runs (144 atoms): 33 to 55 s each on one H100.", "HSE06 relaxations and searches for lower states under strain of the perfect supercell, in the DFT code, 2 runs (144 atoms): 54 to 107 s each on one H100.", "HSE06 relaxations and searches for lower states under strain of the perfect supercell, in the DFT code (144 atoms): 51 s on one H200.", "HSE06 relaxations and searches for lower states under strain, in the DFT code, 3 runs (144 atoms): 204 to 241 s each on one H100.", "DD-r²SCAN relaxation and search for lower states of the perfect supercell, in the DFT code (144 atoms): 49 s on one H200.", "DD-r²SCAN relaxation and search for lower states, in the DFT code, 3 runs (144 atoms): 45 to 48 s each on one H100.", "r²SCAN relaxation and search for lower states of the perfect supercell, in the DFT code (144 atoms): 147 s on 8 vCPUs (AMD EPYC).", "r²SCAN relaxation and search for lower states, in the DFT code, 3 runs (144 atoms): 282 to 540 s each on 8 vCPUs (AMD EPYC 9755)."]}